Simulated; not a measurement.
{"series": "Ta in place of Mo at the dislocations of Mo", "what_changes": "the dislocation", "about": "These values are gathered from the members' own records, and the series may have further members that aren't given here. A pair of members is compared in the methods that have both. The methods disagree on it if two put it in opposite orders, each by more than any stated margin, and it's otherwise too close to tell if one is within that margin. Signs are counted likewise. A percentage is null where the mean size is within the margin. Agreement between methods doesn't show that they're right.", "quantities": [{"quantity": "the binding energy at the best place found, in eV (positive for attraction)", "methods_and_checks": ["Plane-wave PAW DFT, on periodic arrays of dislocations 1 to 4 nm apart. PBEsol relaxed the structures, or RPBE those of Fe, Co and Ni, and the other methods are single points. This kind of calculation narrowly missed its check against measurements. r²SCAN gave 9 of 13 bindings within a factor of 1.5 (median error 18%), while H in Al, N in Fe, O in Ta and Ag in Al were 36 to 70% too weak. Differences between like cases had 13 of 16 signs right, but a median error of 53%, where 50% was allowed. That covers only the hosts Al, Fe, Ni, Cu, Ag, Ta and W."], "members": [{"member": "1/2⟨111⟩ edge dislocation", "PBEsol": 0.23, "r²SCAN": 0.24, "RPBE": 0.22}, {"member": "1/2⟨111⟩ screw dislocation", "note": "Its record lists doubts.", "PBEsol": 0.0, "r²SCAN": 0.01, "RPBE": 0.01}, {"member": "1/2⟨111⟩ 71° mixed dislocation", "PBEsol": 0.17, "r²SCAN": 0.18, "RPBE": 0.17}, {"member": "⟨100⟩ edge dislocation", "PBEsol": 0.23, "r²SCAN": 0.24, "RPBE": 0.23}], "agreement": {"margin": 0.03, "all methods": {"on_each_member's_sign": {"agree": 3, "disagree": 0, "too_close_to_tell": 1}, "on_each_pair's_order": {"agree": 5, "disagree": 0, "too_close_to_tell": 1}}, "r²SCAN against PBEsol": {"on_each_member's_sign": {"agree": 3, "disagree": 0, "too_close_to_tell": 1}, "on_each_pair's_order": {"agree": 5, "disagree": 0, "too_close_to_tell": 1}, "mean_difference": 0.01, "mean_absolute_difference_as_percent_of_the_mean_size": 6.3, "mean_absolute_difference_in_changes_between_members_as_percent_of_their_mean_size": 0.0}, "RPBE against PBEsol": {"on_each_member's_sign": {"agree": 3, "disagree": 0, "too_close_to_tell": 1}, "on_each_pair's_order": {"agree": 5, "disagree": 0, "too_close_to_tell": 1}, "mean_difference": 0.0, "mean_absolute_difference_as_percent_of_the_mean_size": 3.2, "mean_absolute_difference_in_changes_between_members_as_percent_of_their_mean_size": 8.0}}}]}